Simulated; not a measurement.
{"formula": "YMg9Cu3", "space_group": "C2/m", "property": "plasma frequency and Fermi velocity", "method": {"name": "r²SCAN", "program": "The DFT code and BoltzTraP2 26.3.1", "known_error": "In our tests on 28 metals, its plasma frequencies missed the measured ones by 13% in the median and were mostly too high, most of all in the magnets Fe and FeSn, at 1.7 and 2.6 times the measured."}, "notes": ["BoltzTraP2 interpolated the bands from 4824 irreducible k-points. The sums over the Fermi surface are at 300 K, without spin–orbit coupling. The plasma frequency is Drude's, unscreened. All electrons are taken to have one mean free path λ, which isn't calculated. Correlations that make electrons heavier are left out."], "structure": {"cell": {"a": 5.414, "b": 13.913, "c": 7.189, "beta": 109.43}, "sites": [["Y", "2a", 0, 0, 0], ["Mg", "2c", 0, 0, 0.5], ["Mg", "8j", 0.0905, 0.3899, 0.2106], ["Mg", "8j", 0.1571, 0.1787, 0.3308], ["Cu", "2d", 0, 0.5, 0.5], ["Cu", "4e", 0.25, 0.25, 0]], "relaxed_in": "r²SCAN", "starting_structure": "a guess, made by putting other elements into a known structure and scaling its cell"}, "values": {"plasma_frequency_eV": 4.6, "rms_fermi_velocity_1e5_m_per_s": 5.41, "resistivity_times_mean_free_path_1e-16_ohm_m2": 14.0, "lowest_plasma_frequency_eV": 4.43, "highest_plasma_frequency_eV": 4.73, "resistivity_times_mean_free_path_along_best_axis_1e-16_ohm_m2": 13.3, "resistivity_times_mean_free_path_along_worst_axis_1e-16_ohm_m2": 15.0}, "ground_state": {"method": "r²SCAN", "program": "dft", "energy_above_hull_meV_per_atom": 38, "magnetic_order": "none"}, "notes_on_the_results": {"notes": ["The plasma frequency is 4.73 eV at 12° from [10−1], 4.63 at 5° from [101] and 4.43 along b, with a root mean square of 4.60. On their own k-mesh, these sums have 0.54 states per eV and atom at the Fermi level.", "The resistivity times λ is 13.3 × 10⁻¹⁶ Ω m² normal to the ab plane, 13.8 along a and 15.0 along b, with a harmonic mean of 14.0."]}, "run_times": {"this_property": ["r²SCAN single point with band energies, 13 runs (13 atoms, 192 k-points): from 15 s (bands at 246 k-points) to 37 s (bands at 1,206 k-points) on 16 vCPUs, summing to 5.7 min.", "BoltzTraP2, band interpolation and Boltzmann transport, 4 runs (13 atoms): from 6 s (9 bands, 104 irreducible k-points) to 20 s (9 bands, 1,759 irreducible k-points) on 4 vCPUs (AMD EPYC), summing to 39 s.", "BoltzTraP2, band interpolation and Boltzmann transport (13 atoms, 8 bands, 4,824 irreducible k-points): 68 s on 32 vCPUs (AMD EPYC).", "Together these used 2.2 vCPU-hours."]}}